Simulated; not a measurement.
{"what": "One Ar atom of 25 eV hits α-cristobalite SiO₂(101) with 4.9 Cl per nm², along the normal, as an ion from a plasma would", "aimed_at": "a point 0.1 Å from the highest Si atom", "series": "Other records change one of the energy, the projectile, the angle, the aim and the surface.", "method": "Born–Oppenheimer dynamics on r²SCAN forces from plane-wave PAW DFT in VASP, at a cutoff of 400 eV, with the PAW files O_GW_new, Si_GW, H_GW, Cl_h and Ar_GW, the Γ point, Gaussian smearing of 0.08 eV and no dipole correction. Our script moved the atoms by velocity Verlet, with a varying time step. The slab was relaxed in r²SCAN, to forces of 0.03 eV/Å, and starts at rest, with no thermal or zero-point motion. The Ar arrives as a neutral atom with 25 eV far from the surface, and stands for an ion that has been neutralised on its way in. The atoms at the slab's back are on weak springs, with friction and a mass of at least 16 daltons, so that they take up the shock as a deep solid would. Atoms over 5.1 Å to the side of the first contact have a weaker friction, which takes up what would have spread sideways, unless the projectile has touched them or they're off their sites. Spin-polarised states are tried as atoms come loose. They're also tried every 70 steps while a bond is broken. If a trial's state is lower, and the atom or group that gains the moment is loose, that gets the difference back as motion, having been pulled back by too high a state. Otherwise the difference is lost. Whatever comes clear of the slab is taken out of the cell, and its energy is corrected for the rest of its way by calculating it and the slab apart. The run ends 60 fs after the last atom had 1 eV or was on its way out, or at a limit of time or steps. It goes on for up to 510 fs after the hardest collision while a halogen, or a projectile heavier than He, is driven in and most of the energy is potential, since it may then rebound. If a bond has changed, an atom other than H is over 2 Å from its place, or the slab has gained or lost an atom, it's then relaxed with its back held, which is a sudden quench.", "surface": "The slab was cut from the bulk crystal, with two sheets of tetrahedra. Its lowest layers are held at the bulk's places, and their cut bonds are capped with H. Its top was annealed with the learned potential PET-MAD-S 1.6, and r²SCAN+rVV10 then chose among several forms. For this impact it was thickened by 4.1 Å of its crystal. The cell is Si₄₈Cl₈O₈₈H₈, over 163 Å², and 12.8 Å thick. Here only 40 atoms count as its back, and the rest are free.", "known_errors": "This is one trajectory, and no yield or mean. The first collision changes smoothly with the aim and the energy, but what leaves and what damage stays can change wholly with a shift of a few tenths of an Å, as a real surface's vibrations would bring. The surface is undamaged, where one under a plasma is soon disordered. The electrons stay in their ground state, so an ion's neutralisation energy and any heating of the electrons are left out. Along the part of its path that lies no more than 1 Å outside the slab, Lindhard and Scharff's formula puts the projectile's loss to them at 0.8 eV (3% of its energy), which is only a rough guide for so slow an atom, and ignores the slab's gap, which should lessen it. The usual cells' sizes and frictions were tested with the learned potential NEP89 and a ZBL repulsion, on 780 impacts of Ar at 25 to 75 eV on 13 surfaces, against cells of about 800 to 1,500 atoms, which for the amorphous ones were wider but no deeper. The projectile's fate was the same in 97%, and the energy that it kept differed by a mean 0.4% of the impact's. Where either cell lost an atom off its top, both lost as many in about 70%. The counts of broken bonds differed by 28% of their mean. This sort of impact hasn't been checked against measurements.", "depths": "Depths count down from the host's top, which is the highest atom of its own elements in the slab at rest, outside any loose molecule, and are negative above that. Bonds are judged by distance.", "first_atoms_near_the_line_of_flight_in_r²SCAN": [{"atom": "Cl", "depth_Å": -1.88, "off_the_line_by_Å": 0.79, "bonded_to": "1 Si", "its_shortest_bond_Å": 2.02, "Bader_charge_e": -0.75}, {"atom": "Si", "depth_Å": 0.0, "off_the_line_by_Å": 0.1, "bonded_to": "1 Cl and 3 O", "its_shortest_bond_Å": 1.61, "Bader_charge_e": 3.17}, {"atom": "O", "depth_Å": 0.03, "off_the_line_by_Å": 1.51, "bonded_to": "2 Si", "its_shortest_bond_Å": 1.61, "Bader_charge_e": -1.6}, {"atom": "O", "depth_Å": 0.42, "off_the_line_by_Å": 1.62, "bonded_to": "2 Si", "its_shortest_bond_Å": 1.62, "Bader_charge_e": -1.62}], "outcome_in_r²SCAN": "The Ar is reflected, and keeps 0.60 eV (2.4% of its energy). Nothing else leaves within 382 fs. Once relaxed, atoms of the slab that have moved by over 1 Å: 1 Si, 1 Cl and 1 O (the deepest began 1.1 Å beneath the host's top). The furthest move is 4.21 Å. Bonds between its remaining atoms that are broken: 1 Si–Cl. New ones: 1 Si–O and 1 Si–Cl (1.86 to 2.20 Å).", "the_trajectory_in_r²SCAN": {"fs": 382, "steps": 153, "the_projectile's_greatest_depth_Å": -1.57, "its_closest_approaches_Å": {"Cl": 1.73, "O": 2.36, "Si": 2.46}, "what_came_clear": [{"what": "Ar", "through": "the top", "clear_after_fs": 322, "kinetic_energy_far_away_eV": 0.6, "degrees_from_the_normal": 18, "turned_by_degrees": 162, "cost_of_the_rest_of_its_way_when_taken_out_eV": 0.01}], "greatest_kinetic_energy_of_one_of_the_slab's_atoms_eV": {"Si": {"in_the_trajectory": 1.53, "from_a_head-on_collision_of_two_free_atoms": 24.24}, "O": {"in_the_trajectory": 1.95, "from_a_head-on_collision_of_two_free_atoms": 20.42}, "Cl": {"in_the_trajectory": 13.36, "from_a_head-on_collision_of_two_free_atoms": 24.91}}, "where_the_energy_is_at_the_end_eV": {"the_motion_of_all_that_left": 0.6, "the_motion_of_all_that_stayed": 5.25, "potential_energy": 10.3, "taken_up_by_friction": 8.96, "lost_by_the_total's_error": -0.12}, "some_steps": {"columns": ["fs", "the projectile's depth, Å", "its kinetic energy, eV", "its nearest atom, Å", "the slab's kinetic energy, eV", "the potential energy, eV"], "rows": [[1.2, -5.45, 25.0, "Cl 3.66", 0.0, -0.01], [7.1, -4.8, 24.89, "Cl 3.03", 0.0, 0.1], [13.0, -4.16, 23.85, "Cl 2.41", 0.01, 1.1], [19.0, -3.54, 18.34, "Cl 1.90", 0.56, 6.06], [24.3, -3.12, 9.9, "Cl 1.73", 4.39, 10.7], [29.0, -2.86, 6.59, "Cl 1.91", 10.44, 7.87], [40.1, -2.51, 6.74, "O 2.69", 15.57, 2.52], [51.0, -2.23, 6.33, "O 2.41", 13.41, 5.04], [74.7, -1.79, 5.59, "Cl 2.79", 7.58, 11.51], [131.0, -1.81, 0.41, "Si 2.79", 8.75, 14.78], [242.0, -3.57, 0.61, "Cl 3.76", 7.77, 11.95], [315.5, -4.78, 0.61, "Cl 4.04", 5.96, 11.4], [357.5, null, null, null, 5.63, 10.5]]}}, "the_hardest_collision": {"about": "The step with the greatest force on the projectile, before anything had left. Its potential energy counts from the slab at rest and the projectile far away, and is a single point in each method on r²SCAN's structures.", "fs": 24.3, "depth_Å": -3.12, "nearest_atom": "Cl", "distance_Å": 1.73, "r²SCAN_force_eV_per_Å": 29.2, "the_projectile's_kinetic_energy_eV": 9.9, "potential_energy_eV": {"r²SCAN": 10.7, "r²SCAN+rVV10": 10.61, "PBEsol": 10.03, "RPBE": 10.78}, "the_methods'_spread": "0.75 eV, which is 3% of the impact's energy", "potential_energy_in_tests_eV": {"r²SCAN with more k-points": 10.7}}, "afterwards": {"about": "The slab was relaxed in r²SCAN to forces of 0.04 eV/Å, which can leave a few tenths of an eV of strain. The lasting energy is that of this slab, and of each atom or group that was taken out, relaxed and at rest, over the untouched slab's and the free projectile's. The other methods' are single points on r²SCAN's structures.", "lasting_energy_eV (negative is downhill)": {"r²SCAN": 4.66, "r²SCAN+rVV10": 4.49, "PBEsol": 4.28, "RPBE": 5.28}, "methods_on_its_sign": "they agree", "starting_places_with_no_like_atom_within_1_Å": "1 Si, 1 Cl and 1 O", "the_furthest_moves_of_over_1_Å": ["Cl from -0.30 -0.73 1.88 to -0.95 -2.24 -2.00", "Si from -0.09 -0.03 0.00 to 0.48 0.76 -1.10", "O from 0.06 -1.24 -1.07 to 1.02 -0.65 -1.39"]}, "starting_structure": {"about": "36 atoms at and beneath the first contact, relaxed in r²SCAN. All places are in Cartesian Å, with x and y from the aim, and z from the host's top. The line of flight crosses x = y = 0 at z = 0.00.", "cell": [[12.857, 0.0, 0.0], [-2.052, 12.692, 0.0], [0.0, 0.0, 26.8]], "r²SCAN_gap_on_these_k-points_eV": 6.58, "atoms": ["Cl -0.30 -0.73 1.88", "Cl -4.03 2.44 1.88", "Cl -4.04 -1.32 1.48", "Cl -0.32 -4.49 1.48", "Cl 1.36 5.02 1.48", "Si -0.09 -0.03 0.00", "Si 3.63 -3.21 0.00", "Si -3.82 3.14 0.00", "O 1.20 0.93 -0.03", "O -2.53 4.10 -0.03", "O 4.92 -2.25 -0.03", "O -1.41 0.80 -0.42", "O 2.31 -2.37 -0.42", "Si -3.99 -1.86 -0.47", "Si 1.41 4.49 -0.47", "Si -0.27 -5.03 -0.47", "Si 5.14 1.31 -0.47", "O 2.37 3.20 -0.64", "O -3.03 -3.15 -0.64", "O 3.65 0.93 -0.99", "O -0.07 4.11 -0.99", "Si 2.20 1.65 -1.06", "Si -1.53 4.82 -1.06", "O 0.06 -1.24 -1.07", "O -3.66 1.93 -1.07", "O -3.41 -0.67 -1.39", "O 0.31 -3.84 -1.39", "Si 1.09 -2.43 -1.47", "Si -2.64 0.75 -1.47", "O 1.59 1.50 -2.55", "O -2.12 0.95 -2.98", "O 1.61 -2.22 -2.98", "Si 1.75 2.12 -4.04", "O 0.42 2.94 -4.45", "Si -2.16 0.39 -4.50", "O -1.23 -0.93 -4.62"]}, "run_times": ["r²SCAN relaxation in VASP (152 atoms): 2,235 s on 32 vCPUs (Intel Xeon).", "single points of a free atom or molecule in VASP, in several spin states (r²SCAN) (1 atoms): 32 s on 16 vCPUs (AMD EPYC).", "a leg of a r²SCAN trajectory in VASP, 2 runs (153 atoms): 4,422 to 7,882 s each on 32 vCPUs (AMD EPYC).", "r²SCAN relaxation in VASP, after an impact (152 atoms): 4,473 s on 32 vCPUs (Intel Xeon).", "single points in VASP (r²SCAN, r²SCAN+rVV10, PBEsol, RPBE), 3 runs (152 to 153 atoms): 348 to 567 s each on 32 vCPUs (AMD EPYC, Intel Xeon).", "single points of a free atom or molecule in VASP, in several spin states (r²SCAN, r²SCAN+rVV10, PBEsol, RPBE) (1 atoms): 54 s on 16 vCPUs (AMD EPYC).", "r²SCAN single point in VASP, with Bader's charges by critic2 (152 atoms): 254 s on 32 vCPUs (AMD EPYC).", "single point in VASP (r²SCAN), 2 runs (152 to 153 atoms): 583 to 769 s each on 32 vCPUs (AMD EPYC, Intel Xeon)."]}